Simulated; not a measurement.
{"formula": "Gd3GaS6", "space_group": "Cmc2_1", "property": "magnetic ground state among collinear orders", "method": {"name": "r²SCAN", "program": "dft", "known_error": "On compounds whose moments are Gd's in our tests, it told rightly whether a magnet has a net moment or is an antiferromagnet in 74 of 88, and gave a net moment to 14 of the 68 antiferromagnets. Its competing phases and elements may have used any of our builds. Put on one zero, their energies agreed within 0.13 meV per atom in nine of ten, but about one magnetic run in fifty ended in another state."}, "notes": ["The moments are spins alone, and a site's is that within a sphere whose radius is about 0.4 of its atom's shortest bond.", "A label such as Gd1 counts that element's sites, in the structure's order.", "The gap in r²SCAN is typically 20 to 30% too narrow, by our tests."], "caution": "Some of these results are doubtful; see the notes after them.", "structure": {"cell": {"a": 10.787, "b": 13.399, "c": 6.504}, "sites": [["Gd", "4a", 0, 0.0995, 0], ["Gd", "8b", 0.1849, 0.4001, 0.085], ["Ga", "4a", 0, 0.3003, 0.624], ["S", "4a", 0, 0.283, 0.2774], ["S", "4a", 0, 0.459, 0.7652], ["S", "8b", 0.1622, 0.0284, 0.292], ["S", "8b", 0.1643, 0.2344, 0.798]], "relaxed_in": "r²SCAN", "starting_structure": "a guess, made by putting other elements into another crystal's structure, and relaxing or resizing it with learned potentials"}, "values": {"magnetic_order": "antiferromagnetic", "kind_of_order_is_decided_in_this_method": false, "net_moment_μB_per_formula_unit": 0.0, "site_moments_μB": {"Gd1": [6.97, -6.97], "Gd2": [6.96, -6.96]}, "list_of_orders": [{"order": "spins opposed in none of the Gd2–Gd2 pairs at 3.99 Å, all of the Gd1–Gd1 pairs at 4.21 Å, all of the Gd2–Gd2 pairs at 4.21 Å, all of the Gd1–Gd2 pairs at 4.34 Å, none at 4.36 Å, all at 4.53 Å, all at 5.10 Å, none of the Gd2–Gd2 pairs at 5.36 Å and all at 5.80 Å", "energy_meV_per_magnetic_atom": -1.4}, {"order": "the ground state's order (spins opposed in none of the Gd2–Gd2 pairs at 3.99 Å, all of the Gd1–Gd1 pairs at 4.21 Å, all of the Gd2–Gd2 pairs at 4.21 Å, none of the Gd1–Gd2 pairs at 4.34 Å, all at 4.36 Å, all at 4.53 Å, none at 5.10 Å, all of the Gd2–Gd2 pairs at 5.36 Å and all at 5.80 Å)", "energy_meV_per_magnetic_atom": -1.3}, {"order": "spins opposed in none of the Gd2–Gd2 pairs at 3.99 Å, all of the Gd1–Gd1 pairs at 4.21 Å, all of the Gd2–Gd2 pairs at 4.21 Å, all of the Gd1–Gd2 pairs at 4.34 Å, none at 4.36 Å, none at 4.53 Å, all at 5.10 Å, all of the Gd2–Gd2 pairs at 5.36 Å and all at 5.80 Å", "energy_meV_per_magnetic_atom": -1.1}, {"order": "parallel spins", "energy_meV_per_magnetic_atom": 0}]}, "ground_state": {"method": "r²SCAN", "program": "dft", "energy_above_hull_meV_per_atom": 0}, "notes_on_the_results": {"notes": ["By their coarse meshes of k-points, the list's energies can be several meV off.", "The magnetic order is undecided, since the lowest states are too close to rank with confidence. One of them has a net moment of 7.0 μB per formula unit, and the values are for another. Spins are parallel out to 3.99 Å, and opposed in all of the Gd1–Gd1 pairs at 4.21 Å and in all of the Gd2–Gd2 pairs at 4.21 Å. The spins form alternating (010) layers, 2.7 to 4.0 Å apart. The pairs that S bridges at over 140° are Gd–S–Gd at 5.80 Å (152°), all opposed.", "This is the lowest state found from 18 collinear starts. The list's distances and energies, per Gd, are from rougher runs with fewer k-points, on the structure relaxed from parallel spins. With the full k-points, and relaxed only where that promised a gain, this state lies 1.3 meV per Gd below parallel spins. Relaxing this order promised next to no gain, so its structure is the one to which the parallel start relaxed. The gap depends on the order: in r²SCAN and on the same k-points, another state, with a net moment of 7.0 μB per formula unit, has a gap that is 0.06 eV narrower. In the rougher runs, an opposed order at −1.3 meV per Gd has a gap in r²SCAN that is 0.26 eV wider than parallel spins'. The list leaves out further states, from −1.1 up."]}}